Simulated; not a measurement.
{"formula": "Ba3PbUS6", "space_group": "R-3c", "property": "effective masses", "method": {"name": "r²SCAN+rVV10 without spin–orbit coupling or phonons, as the bare bands' conductivity masses, averaged over each edge's carriers at 300 K", "program": "The DFT code and BoltzTraP2 26.3.1"}, "notes": ["A carrier's mass is the harmonic mean over directions.", "The distance to the next band is the least at one k-point, among the states within 0.1 eV of the edge.", "The masses are averaged over magnetic domains.", "The moments are held in their order, which a real crystal may have lost at 300 K. Another order, even of nearly the same energy, can halve or double a heavy mass.", "Values are capped at 50 mₑ. A heavier mass is only rough, and the interpolation's noise can make it far too light.", "In reality an actinide's 5f bands are much changed by spin–orbit coupling and by correlation, which are left out, so the figures for any edge that is made of them are only a rough guide.", "The remaining notes are on the crystal's structure and ground state.", "A partly filled 5f shell has several states in r²SCAN, and a calculation can end in one that is up to 0.1 eV per atom above the lowest, with another gap and another ranking of the magnetic orders.", "The ground state's moments on uranium are the spins alone, without the orbital moments that spin–orbit coupling brings. The real moments on uranium, and their order, may be quite different, or they may vanish.", "r²SCAN puts the filled 5f levels of uranium too high and the empty ones too low, so the real gap may be much wider than r²SCAN's.", "With spin–orbit coupling a gap in r²SCAN+rVV10 is usually too narrow, so it needn't be nearer the real one than the gap without.", "r²SCAN+rVV10 can choose the wrong magnetic order, or give one to a crystal that really has none."], "caution": "Some of these results are doubtful; see the notes after them.", "structure": {"cell": {"a": 12.245, "c": 14.655}, "sites": [["Ba", "18e", 0.372, 0, 0.25], ["Pb", "6a", 0, 0, 0.25], ["U", "6b", 0, 0, 0], ["S", "36f", 0.0264, 0.1902, 0.3912]], "relaxed_in": "r²SCAN+rVV10", "starting_structure": "a guess, made by putting other elements into another crystal's structure, and relaxing or resizing it with learned potentials"}, "values": {"electron_mass_mₑ": 28, "electron_masses_by_direction_mₑ": {"in the ab plane": 28, "along c": 27}, "electron_density_of_states_mass_mₑ": 16, "effective_density_of_conduction_states_at_300_K_per_cm3": 1.6e+21, "distance_to_the_next_conduction_band_of_its_spin_eV": 0.0, "hole_mass_mₑ": "over 50", "hole_masses_by_direction_mₑ": {"in the ab plane": "over 50", "along c": "over 50"}, "hole_density_of_states_mass_mₑ": 16, "effective_density_of_valence_states_at_300_K_per_cm3": 1.6e+21, "distance_to_the_next_valence_band_of_its_spin_eV": 0.0}, "ground_state": {"method": "r²SCAN+rVV10", "program": "dft", "energy_above_hull_meV_per_atom": 0, "magnetic_order": "antiferromagnetic"}, "notes_on_the_results": {"notes": ["Holes: 120 mₑ in the ab plane and 58 along c, with a harmonic mean of 89. Their density-of-states mass, with all bands and valleys, is 16.1 mₑ. At the edge's own wavevector, the next band of its spin lies 0.02 eV lower. Among the states within 0.1 eV of the edge, that vertical distance falls to zero.", "HSE06 puts a band edge in another valley, so the masses may differ from these.", "The gap of these bands, 0.98 eV, is well under HSE06's, 2.53, so their edges may be other states than the real ones, or have other shapes.", "The magnetic cell is twice as large as the crystal's primitive cell. That folds the bands, so the next band can be the same one, brought from another wavevector.", "The remaining notes are on the crystal's structure and ground state.", "The ground state's band edges weren't searched for again with spin–orbit coupling, so its gap with that may be too wide."], "on_the_method": {"known_error": "We have no test on magnets or on bands as narrow as its electrons' and holes', whose masses depend strongly on the functional, and whose real carriers often hop as small polarons."}}, "run_times": {"this_property": ["r²SCAN+rVV10 single point with band energies, 7 runs (44 atoms, 64 k-points, spin-polarised): from 2.6 min (bands at 20 k-points) to 10 min (bands at 160 k-points) on 16 vCPUs, summing to 44 min.", "BoltzTraP2, band interpolation and Boltzmann transport (44 atoms, 28 bands, 121 irreducible k-points): 6 s on 4 vCPUs (AMD EPYC).", "Together these used 12 vCPU-hours."]}}